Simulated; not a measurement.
{"series": "Wet etching by HF₂⁻ with NH₄⁺, with 3 further water molecules: Si–OSi(OH)₃, with OH or CH₃ on the centre", "what_changes": "the number of CH₃ groups on the centre", "about": "These values are gathered from the members' own records, and the series may have further members that aren't given here. A pair of members is compared in the methods that have both. The methods disagree on it if two put it in opposite orders, each by more than any stated margin, and it's otherwise too close to tell if one is within that margin. Signs are counted likewise. A percentage is null where the mean size is within the margin. Agreement between methods doesn't show that they're right.", "quantities": [{"quantity": "the free-energy barrier at 25 °C, in kJ/mol, as the largest rise from the separate reactants, their complex or an intermediate", "methods_and_checks": ["Each cluster is a free molecule, whose name gives the bond that breaks after a dash, or as atoms 1 and 2 of its SMILES, and one step's rate isn't a film's etch rate. The functionals' values are def2-TZVPD single points by PySCF 2.15.1, in SMD water unless another continuum is named, on B3LYP-D4's structures, which a learned potential proposed, and with B3LYP-D4's vibrations. Any CCSD(T) is Psi4 1.11's DLPNO, with MP2's correction to the basis limit and ωB97M-V's solvation. The separate reactants are the cluster alone, and the etchant with its waters, each at 1 mol/L but for water, which is pure. Every method's barrier is along the path whose top is the lowest found by ωB97M-V, though it may start from a minimum beside that path, and every method's highest free energy is on that same path, which needn't be the lowest by the other methods. These calculations missed their check against measurements. ωB97M-V's barriers are 13 kJ/mol (17%) off on average for molecules in water, and order 49 of 53 clearly different pairs rightly, but its differences are about as far off as the measured ones are large. Against films' etch rates it's 27 kJ/mol (30%) off for Si, Ge and their compounds, and 44 (54%) too low for metals' oxides. It orders only 24 of 35 clear pairs of films rightly, and wrongly makes nitride faster than silica in dilute HF, and Ge slower than Si in H₂O₂.", "The etchant's parts start together, and the cost of bringing them together from a dilute bath is left out."], "members": [{"member": "Si(OH)₃–OSi(OH)₃", "note": "Associative. Its zero leaves out the coming together of HF₂⁻ and NH₄⁺ from a dilute bath, whose free energy is +11 kJ/mol by ωB97M-V at 1 mol/L, from three waters round each.", "ωB97M-V": 36.7, "PBE0-D3(BJ)": 47.6, "r²SCAN-D4": 45.0, "LC-ωPBE-D3(BJ)": 43.4, "ωB97M-V in C-PCM": 39.7}, {"member": "Si(CH₃)(OH)₂–OSi(OH)₃", "note": "Associative. Its zero leaves out the coming together of HF₂⁻ and NH₄⁺ from a dilute bath, whose free energy is +11 kJ/mol by ωB97M-V at 1 mol/L, from three waters round each.", "ωB97M-V": 55.7, "PBE0-D3(BJ)": 59.9, "r²SCAN-D4": 53.1, "LC-ωPBE-D3(BJ)": 57.6, "ωB97M-V in C-PCM": 61.0}, {"member": "Si(CH₃)₂(OH)–OSi(OH)₃", "note": "Associative. Its zero leaves out the coming together of HF₂⁻ and NH₄⁺ from a dilute bath, whose free energy is +11 kJ/mol by ωB97M-V at 1 mol/L, from three waters round each.", "ωB97M-V": 68.5, "PBE0-D3(BJ)": 70.9, "r²SCAN-D4": 67.4, "LC-ωPBE-D3(BJ)": 73.0, "ωB97M-V in C-PCM": 71.0}, {"member": "Si(CH₃)₃–OSi(OH)₃", "note": "Direct. Its zero leaves out the coming together of HF₂⁻ and NH₄⁺ from a dilute bath, whose free energy is +11 kJ/mol by ωB97M-V at 1 mol/L, from three waters round each.", "ωB97M-V": 77.3, "PBE0-D3(BJ)": 86.3, "r²SCAN-D4": 77.7, "LC-ωPBE-D3(BJ)": 81.5, "ωB97M-V in C-PCM": 89.7}], "agreement": {"margin": 4.0, "all methods": {"on_each_member's_sign": {"agree": 4, "disagree": 0}, "on_each_pair's_order": {"agree": 6, "disagree": 0}}, "PBE0-D3(BJ) against ωB97M-V": {"on_each_member's_sign": {"agree": 4, "disagree": 0}, "on_each_pair's_order": {"agree": 6, "disagree": 0}, "mean_difference": 6.62, "mean_absolute_difference_as_percent_of_the_mean_size": 11.1, "mean_absolute_difference_in_changes_between_members_as_percent_of_their_mean_size": 22.5}, "r²SCAN-D4 against ωB97M-V": {"on_each_member's_sign": {"agree": 4, "disagree": 0}, "on_each_pair's_order": {"agree": 6, "disagree": 0}, "mean_difference": 1.25, "mean_absolute_difference_as_percent_of_the_mean_size": 5.2, "mean_absolute_difference_in_changes_between_members_as_percent_of_their_mean_size": 25.4}, "LC-ωPBE-D3(BJ) against ωB97M-V": {"on_each_member's_sign": {"agree": 4, "disagree": 0}, "on_each_pair's_order": {"agree": 6, "disagree": 0}, "mean_difference": 4.32, "mean_absolute_difference_as_percent_of_the_mean_size": 7.3, "mean_absolute_difference_in_changes_between_members_as_percent_of_their_mean_size": 10.9}, "ωB97M-V in C-PCM against ωB97M-V": {"on_each_member's_sign": {"agree": 4, "disagree": 0}, "on_each_pair's_order": {"agree": 6, "disagree": 0}, "mean_difference": 5.8, "mean_absolute_difference_as_percent_of_the_mean_size": 9.7, "mean_absolute_difference_in_changes_between_members_as_percent_of_their_mean_size": 23.8}}}, {"quantity": "the path's highest free energy above the separate reactants at 25 °C, in kJ/mol", "methods_and_checks": ["Each cluster is a free molecule, whose name gives the bond that breaks after a dash, or as atoms 1 and 2 of its SMILES, and one step's rate isn't a film's etch rate. The functionals' values are def2-TZVPD single points by PySCF 2.15.1, in SMD water unless another continuum is named, on B3LYP-D4's structures, which a learned potential proposed, and with B3LYP-D4's vibrations. Any CCSD(T) is Psi4 1.11's DLPNO, with MP2's correction to the basis limit and ωB97M-V's solvation. The separate reactants are the cluster alone, and the etchant with its waters, each at 1 mol/L but for water, which is pure. Every method's barrier is along the path whose top is the lowest found by ωB97M-V, though it may start from a minimum beside that path, and every method's highest free energy is on that same path, which needn't be the lowest by the other methods. These calculations missed their check against measurements. ωB97M-V's barriers are 13 kJ/mol (17%) off on average for molecules in water, and order 49 of 53 clearly different pairs rightly, but its differences are about as far off as the measured ones are large. Against films' etch rates it's 27 kJ/mol (30%) off for Si, Ge and their compounds, and 44 (54%) too low for metals' oxides. It orders only 24 of 35 clear pairs of films rightly, and wrongly makes nitride faster than silica in dilute HF, and Ge slower than Si in H₂O₂.", "The etchant's parts start together, and the cost of bringing them together from a dilute bath is left out."], "members": [{"member": "Si(OH)₃–OSi(OH)₃", "ωB97M-V": 35.3, "PBE0-D3(BJ)": 38.2, "r²SCAN-D4": 33.2, "LC-ωPBE-D3(BJ)": 43.4, "ωB97M-V in C-PCM": 36.1}, {"member": "Si(CH₃)(OH)₂–OSi(OH)₃", "ωB97M-V": 55.7, "PBE0-D3(BJ)": 53.5, "r²SCAN-D4": 43.6, "LC-ωPBE-D3(BJ)": 57.6, "ωB97M-V in C-PCM": 60.7}, {"member": "Si(CH₃)₂(OH)–OSi(OH)₃", "ωB97M-V": 68.5, "PBE0-D3(BJ)": 69.2, "r²SCAN-D4": 62.9, "LC-ωPBE-D3(BJ)": 73.0, "ωB97M-V in C-PCM": 71.0}, {"member": "Si(CH₃)₃–OSi(OH)₃", "ωB97M-V": 77.3, "PBE0-D3(BJ)": 86.3, "r²SCAN-D4": 77.7, "LC-ωPBE-D3(BJ)": 81.5, "ωB97M-V in C-PCM": 89.7}], "agreement": {"margin": 4.0, "all methods": {"on_each_member's_sign": {"agree": 4, "disagree": 0}, "on_each_pair's_order": {"agree": 6, "disagree": 0}}, "PBE0-D3(BJ) against ωB97M-V": {"on_each_member's_sign": {"agree": 4, "disagree": 0}, "on_each_pair's_order": {"agree": 6, "disagree": 0}, "mean_difference": 2.6, "mean_absolute_difference_as_percent_of_the_mean_size": 6.3, "mean_absolute_difference_in_changes_between_members_as_percent_of_their_mean_size": 25.8}, "r²SCAN-D4 against ωB97M-V": {"on_each_member's_sign": {"agree": 4, "disagree": 0}, "on_each_pair's_order": {"agree": 6, "disagree": 0}, "mean_difference": -4.85, "mean_absolute_difference_as_percent_of_the_mean_size": 8.5, "mean_absolute_difference_in_changes_between_members_as_percent_of_their_mean_size": 29.5}, "LC-ωPBE-D3(BJ) against ωB97M-V": {"on_each_member's_sign": {"agree": 4, "disagree": 0}, "on_each_pair's_order": {"agree": 6, "disagree": 0}, "mean_difference": 4.68, "mean_absolute_difference_as_percent_of_the_mean_size": 7.9, "mean_absolute_difference_in_changes_between_members_as_percent_of_their_mean_size": 13.6}, "ωB97M-V in C-PCM against ωB97M-V": {"on_each_member's_sign": {"agree": 4, "disagree": 0}, "on_each_pair's_order": {"agree": 6, "disagree": 0}, "mean_difference": 5.18, "mean_absolute_difference_as_percent_of_the_mean_size": 8.7, "mean_absolute_difference_in_changes_between_members_as_percent_of_their_mean_size": 26.9}}}]}